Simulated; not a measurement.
{"property": "binding of a point defect to a dislocation", "host": "Nb", "host_structure": "bcc", "dislocation": "1/2⟨111⟩ 71° mixed dislocation", "burgers_vector": "1/2⟨111⟩, 2.83 Å long", "line": "⟨111⟩", "glide_plane": "{110}", "defect": "Ru in place of Nb", "series": ["Substitutes for Nb, and its vacancy, at the 1/2⟨111⟩ 71° mixed dislocation in Nb, by defect", "Ru in place of Nb at the dislocations of Nb, by dislocation", "Substitutional Ru at the 1/2⟨111⟩ 71° mixed dislocation in bcc elements, by host"], "definition": "The defect's energy in the perfect crystal less that at its best place found at the core, each over the same cell without it, so that a positive value means attraction. The defect is defined by the atoms added and removed, and may take any shape.", "cell": "A periodic cell of 414 atoms, 8.5 Å long along the line, has two straight dislocations of opposite sign. Each lies 19 Å from the nearest other, and the cell was strained to cancel its mean normal stresses across the line, which leaves shear stresses of up to 0.2 GPa. One dislocation takes the defect.", "method": "Plane-wave PAW DFT in our DFT code, at 0 K, with no vibrations or spin–orbit coupling. Every run has a cutoff of 330 eV (the middle of its fade, and below the program's default for many elements) and Gaussian smearing of 0.25 eV. PBEsol relaxed the structures, at its own lattice. The values in r²SCAN and RPBE are single points on those, scaled to each one's own volume. Each supercell's energy follows our DFT code's search for lower electronic states, magnetic ones included. The reference is a perfect supercell of 216 atoms with the same length along the line. Forces are under 0.02 eV/Å, with the atoms over 11 Å across the line from the defect held, on a 1×1×2 k-mesh that is shifted by a quarter step. Half-shifted meshes of 2×2×7 and 3×3×7 in the two cells, run from the same moments with no new search, change PBEsol's binding by +0.04 eV, which is added to each method's value. They also decide between places within 0.08 eV.", "search": "At the core the learned potential PET-MAD made 32 relaxations, from unlike sites and from random leaps. DFT relaxed 4 structures: the lowest of those and some sites picked for their strain or bonding. The perfect crystal was searched likewise, with 1 in DFT.", "known_errors": "This kind of calculation narrowly missed its check against measurements. r²SCAN gave 9 of 13 bindings within a factor of 1.5 (median error 18%), while H in Al, N in Fe, O in Ta and Ag in Al were 36 to 70% too weak. Differences between like cases had 13 of 16 signs right, but a median error of 53%, where 50% was allowed. That covers only the hosts Al, Fe, Ni, Cu, Ag, Ta and W. In a test with embedded-atom potentials, this cell bound a vacancy 14% more strongly in W and 15% more strongly in Fe than a cell over twice as wide. In 5 DFT repeats, a line at least half as long again changed the binding by 0.015 eV (3%) on average. In 11 random cases, a search twice as wide and from another seed changed none by over 0.03 eV (3%). On nine bindings in Al, Cu, Mo and W, eight of them in smaller cells, r²SCAN in VASP differed by 0.012 eV (2%) on average, and by at most 0.035 eV (9%). On 27 in Al, Nb and Ta it differed by 0.029 eV (4%) on average, and most for Fe, whose moments differed too: by 0.12 eV (14%) in Ta, and by 0.23 eV in Nb, where our DFT code found no binding. In 58 tests of r²SCAN, PBEsol and RPBE on small cells, these settings gave forces within 0.5% of those at 600 eV with the default cores.", "binding_energy_eV": {"PBEsol": 0.15, "r²SCAN": 0.16, "RPBE": 0.18}, "agreement": "All find attraction. They span 0.03 eV, or 18% of their mean size.", "by_place": {"about": "PBEsol's binding at each unlike place that it relaxed, on the relaxations' mesh, plus the finer meshes' change of the best place's binding. So the other rows can be 0.1 eV off.", "columns": ["x from the core's middle (Å)", "y", "the clean site's volume (% over the crystal's)", "nearest atoms", "binding (eV)"], "rows": [[1.3, -0.8, -4.1, "9 Nb at 2.49–3.03 Å", 0.15], [14.1, 0.1, -0.1, "14 Nb at 2.78–3.27 Å", -0.03, "between the dislocations"], [1.3, -5.4, -1.7, "14 Nb at 2.69–3.28 Å", -0.04], [1.7, 2.0, 10.0, "10 Nb at 2.64–3.28 Å", -0.61]]}, "structures_in_PBEsol": {"about": "Of the main states. Atoms are given in Å from the guest, with z along the line, and at the core y normal to {110}. The crystal's nearest neighbours are 2.83 Å apart. A Löwdin charge depends on its basis, and suits only a comparison of the two places.", "clean_core": {"atoms_unlike_the_crystal's_by_common_neighbour_analysis_in_2.83_ang_of_line": {"other": 4}}, "at_the_core": {"ang_from_the_core's_middle": 1.5, "side": "the extra half-plane's (compressed)", "clean_site's_Voronoi_volume_percent_over_the_crystal's": -4.1, "nearest_atoms": "9 Nb at 2.49–3.03 Å", "ang_off_its_site": 0.14, "host_atoms_that_moved_over_0.3_bonds": 0, "Lowdin_charge_e": 0.15, "moment_added_to_the_cell_muB": 0.0, "atoms": ["Ru 0.00 0.00 0.00", "Nb -2.32 0.20 -0.89", "Nb 2.33 0.40 0.82", "Nb 1.33 -2.12 -0.98", "Nb -1.21 -2.23 0.95", "Nb -0.02 0.09 -2.79", "Nb -0.02 0.10 2.80", "Nb 0.25 2.54 -1.21", "Nb 0.23 2.58 1.54", "Nb -2.37 0.17 1.88", "Nb 2.38 0.40 -1.97", "Nb 1.36 -2.17 1.85", "Nb -1.24 -2.26 -1.87", "Nb -2.84 2.68 0.33"]}, "in_the_perfect_crystal": {"nearest_atoms": "14 Nb at 2.78–3.27 Å", "ang_off_its_site": 0.0, "host_atoms_that_moved_over_0.3_bonds": 0, "Lowdin_charge_e": 0.14, "moment_added_to_the_cell_muB": 0.0, "atoms": ["Ru 0.00 0.00 0.00", "Nb -1.31 -2.27 0.93", "Nb 1.31 2.27 -0.93", "Nb -2.62 0.00 -0.93", "Nb 1.31 -2.27 -0.93", "Nb 2.62 0.00 0.93", "Nb -1.31 2.27 0.93", "Nb 0.00 0.00 2.79", "Nb 0.00 0.00 -2.79", "Nb -1.33 -2.31 -1.89", "Nb 1.33 2.31 1.89", "Nb 1.33 -2.31 1.89", "Nb -1.33 2.31 -1.89", "Nb -2.66 0.00 1.89", "Nb 2.66 0.00 -1.89"]}}, "run_times": ["PBEsol relaxation of the host alone in the dipole's cell, with a search for lower electronic states, in our DFT code (414 atoms): 89 s on one H100.", "a search of a defect's sites and shapes, with the learned potential PET-MAD, 2 runs (216 to 414 atoms): 70 to 324 s each on 16 vCPUs (AMD EPYC).", "PBEsol relaxation of the defect in the dipole's cell, with a search for lower electronic states, in our DFT code, 4 runs (414 atoms): 83 to 85 s each on one H100.", "PBEsol single point of the host alone in the dipole's cell, on a finer mesh, in our DFT code (414 atoms): 35 s on one H100.", "PBEsol single point of the defect in the dipole's cell, on a finer mesh, in our DFT code (414 atoms): 30 s on one H100.", "r²SCAN single point of the defect in the dipole's cell, with a search for lower electronic states, in our DFT code (414 atoms): 133 s on one H100.", "r²SCAN single point of the host alone in the dipole's cell, with a search for lower electronic states, in our DFT code (414 atoms): 125 s on one H100.", "RPBE single point of the defect in the dipole's cell, with a search for lower electronic states, in our DFT code (414 atoms): 75 s on one H100.", "RPBE single point of the host alone in the dipole's cell, with a search for lower electronic states, in our DFT code (414 atoms): 71 s on one H100.", "PBEsol relaxation of the host alone in the perfect supercell, with a search for lower electronic states, in our DFT code (216 atoms): 707 s on 16 vCPUs (AMD EPYC).", "PBEsol relaxation of the defect in the perfect supercell, with a search for lower electronic states, in our DFT code (216 atoms): 28 s on one H100.", "PBEsol single point of the host alone in the perfect supercell, on a finer mesh, in our DFT code (216 atoms): 22 s on one H200.", "PBEsol single point of the defect in the perfect supercell, on a finer mesh, in our DFT code (216 atoms): 20 s on one H100.", "r²SCAN single point of the defect in the perfect supercell, with a search for lower electronic states, in our DFT code (216 atoms): 43 s on one H100.", "r²SCAN single point of the host alone in the perfect supercell, with a search for lower electronic states, in our DFT code (216 atoms): 1,597 s on 16 vCPUs (AMD EPYC).", "RPBE single point of the defect in the perfect supercell, with a search for lower electronic states, in our DFT code (216 atoms): 26 s on one H100.", "RPBE single point of the host alone in the perfect supercell, with a search for lower electronic states, in our DFT code (216 atoms): 891 s on 16 vCPUs (AMD EPYC)."]}